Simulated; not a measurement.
{"material": "P4/nmm ZrSiSe(001) on I4/mmm La₂O₂Te(102)", "family": "metals on semiconductors and insulators", "design": {"substrate": "La2O2Te", "film": "ZrSiSe", "fit": 1}, "method": "One abrupt interface between two stoichiometric slabs in vacuum, at 0 K, with the film strained to the substrate. Indices are on the axes of each space group's standard setting. Each crystal was relaxed beforehand in r²SCAN+rVV10 in VASP. The learned potential PET-MAD ranked its faces and endings, and with D3 chose the arrangement, and but for magnetic metals and some other magnets set the film's thinning and inner displacements and each slab's far face, which DFT holds as they are. r²SCAN+rVV10 in our DFT code (PAW, 480 eV, dipole correction) relaxed up to 6 Å on each side of the interface, and the same atoms of each slab alone, for up to three pairs of endings. The values are those of the pair with the highest work of separation less the cost of its two cuts, which is the potential's less what the bare slabs gain in DFT. Band edges are those of the unstrained bulk crystals in HSE06, plus any spin–orbit shift from r²SCAN in VASP, lined up by the atoms' potentials in each slab's middle, and followed to the interface along any field there.", "check_against_measurements": {"summary": "The barriers were compared with published measurements on 249 pairs, whatever face was measured and with a pair's two barriers related by its measured gap, and were 0.45 eV off for electrons and 0.53 for holes (root mean square), with the largest misses on wide gaps. Their differences between two substrates under one metal beat predicting none, though for electrons only narrowly without the gaps of over 5 eV, but those between two metals on one substrate didn't: they were 0.44 eV off against 0.38, though 70% of those measured at 0.2 eV or more had the right sign. The works were compared with those of 62 pairs, mostly from liquid drops on ceramics or glass and then raised by 28% (the median by which the solid metals' calculated surface energies exceed their liquids' measured surface tensions), and were 0.76 J/m² too high on average, most of all on nitrides, SiC and diamond, and their differences were worse than predicting none (1.04 against 0.54 J/m²). The dipole is unchecked. Where two metals' barriers were calculated to differ by 0.65 eV or more, the measured difference was typically a third of that, so a ranking of metals is the calculation's, and may not hold in real contacts. The 25 electron barriers that were calculated at 0.6 eV or less, with 1.5 eV or more for holes, were 0.5 eV too low on average. About a fifth of the library was added after this comparison: most of its magnets, ordered alloys and semimetals, every crystal of over 24 atoms, and those with Pr, Nd or a noble gas. Eleven electron barriers with those metals, seven of them Cr's, were then 0.77 eV off, or 0.43 without Cr on BN, which was 2.2 eV too low. Three more were stopped unfinished.", "properties": {"electron barrier": {"bar": "missed, with an error in a change of substrate of 0.63 eV, against a bar of 0.40 and 1.31 for predicting no change", "least_change_taken_as_resolved": "0.65 eV"}, "hole barrier": {"bar": "missed, with an error in a change of substrate of 0.80 eV, against a bar of 0.40 and 1.71 for predicting no change", "least_change_taken_as_resolved": "0.8 eV"}}, "failed": {"a barrier's change between two metals on one substrate": "an error of 0.44 eV, against a bar of 0.40 and 0.38 for predicting no change", "work of separation": "an error in a change of 1.04 J/m², against a bar of 0.45 and 0.54 for predicting no change"}}, "known_limit": "Against measurements of liquid metals on crystals with a gap, this method's works of separation did worse than predicting no change. They are those of ideal, clean faces, and can be many times the measured ones, above all on diamond, SiC and nitrides. Our DFT code often warns that a k-mesh, which is shifted off Γ, lacks the crystal's symmetry. For 107 bulk crystals with that warning, the HSE06 gaps were within 0.1 eV of VASP's. Its effect on the slabs is untested.", "warnings": ["Nothing tests whether the two crystals would react, or whether this interface could be grown. Other faces, endings or oxygen contents can give very different values."], "caution": "Some of these results are doubtful; see the notes after them.", "substrate": {"formula": "La2O2Te", "space_group": "I4/mmm", "lattice_lengths_A": [4.113, 4.113, 13.07], "face": "(102)", "cells_in_the_ending": 1, "outer_planes_before_relaxing": "La, O₂Te at 0.6 Å, La at 1.3 Å, La at 1.7 Å", "hse06_gap_eV": 2.62, "r2scan_rvv10_gap_without_spin_orbit_coupling_eV": 2.46, "spin_orbit_coupling_included": true, "bare_ionisation_energy_eV": 3.69, "bare_electron_affinity_eV": 1.07}, "film": {"formula": "ZrSiSe", "space_group": "P4/nmm", "lattice_lengths_A": [3.61, 3.61, 8.538], "face": "(001)", "cells_in_the_ending": 1, "outer_planes_before_relaxing": "Se, Zr at 1.0 Å", "note": "The lattice lengths are the unstrained crystal's, and the bare levels the strained film's.", "bare_work_function_eV": 4.89}, "fit": "10 cells of ZrSiSe(001) on 2 of La₂O₂Te(102), with [120] along [010], in 127.0 Å² and 230 atoms; the film is strained by +1.9% and −4.3% in the plane and +1.9% along its normal", "values": {"electron_barrier_eV": 2.59, "hole_barrier_eV": 0.03, "work_of_separation_J_per_m2": 0.39, "shortest_distance_across_A": 3.21, "interface_dipole_eV": 1.23}, "standard_errors": {}, "definitions": {"electron_barrier_eV": "The substrate's conduction edge less the Fermi level.", "hole_barrier_eV": "The Fermi level less the substrate's valence edge.", "work_of_separation_J_per_m2": "The energy to part the interface into two relaxed slabs, with the film still strained.", "shortest_distance_across_A": "The shortest distance between an atom of the substrate and one of the film.", "interface_dipole_eV": "How far joining raises the film's levels against the substrate's, from where a common vacuum level puts them."}, "search": ["the learned potential PET-MAD, with D3's dispersion, relaxed 32 placings, and has a work of separation of 0.53 J/m² for this one", "La₂O₂Te ends, before relaxing and in one cell of its face, in La, O₂Te at 0.6 Å, La at 1.3 Å, La at 1.7 Å", "ZrSiSe ends, before relaxing and in one cell of its face, in Se, Zr at 1.0 Å"], "other_endings": [], "bonding": "shortest distance across 3.21 Å (Se–La, the film's atom first); contacts within 1.17 times their covalent radii and 0.7 Å of both atoms' shortest: Se–La 4.7 per nm² at 3.21–3.64 Å", "structure": {"cell_A": [[8.226, 0.0, 0.0], [0.0, 15.443, 0.0], [0.0, 0.0, 50.4]], "symbols": "La O O Te La La O O Te La La O O Te La La O O Te La La O O Te La La O O Te La La O O Te La La O O Te La La O O Te La La O O Te La La O O Te La La O O Te La La O O Te La La O O Te La La O O Te La La O O Te La La O O Te La La O O Te La La O O Te La La O O Te La La O O Te La La O O Te La Se Zr Si Si Zr Se Se Zr Si Si Zr Se Se Zr Si Si Zr Se Se Zr Si Si Zr Se Se Zr Si Si Zr Se Se Zr Si Si Zr Se Se Zr Si Si Zr Se Se Zr Si Si Zr Se Se Zr Si Si Zr Se Se Zr Si Si Zr Se Se Zr Si Si Zr Se Se Zr Si Si Zr Se Se Zr Si Si Zr Se Se Zr Si Si Zr Se Se Zr Si Si Zr Se Se Zr Si Si Zr Se Se Zr Si Si Zr Se Se Zr Si Si Zr Se Se Zr Si Si Zr Se Se Zr Si Si Zr Se", "substrate_atoms": 110, "positions_from_the_learned_potential_A": [[2.05, 13.47, 7.1], [0.0, 6.95, 7.68], [8.22, 14.41, 7.49], [0.0, 10.82, 7.56], [2.05, 7.93, 8.2], [4.11, 4.86, 8.78], [2.06, 13.67, 9.32], [2.06, 5.9, 9.34], [2.05, 2.11, 9.29], [8.22, 14.74, 9.86], [2.05, 11.54, 10.44], [0.0, 4.9, 11.08], [8.23, 12.62, 11.04], [8.22, 8.73, 11.03], [2.06, 5.89, 11.74], [4.11, 2.75, 12.14], [2.06, 11.53, 12.78], [2.06, 3.81, 12.78], [2.06, 15.39, 12.78], [0.0, 12.54, 13.42], [2.06, 9.42, 13.88], [0.0, 2.71, 14.52], [0.0, 10.43, 14.52], [0.0, 6.57, 14.52], [2.06, 3.72, 15.16], [4.11, 0.6, 15.63], [2.06, 9.34, 16.26], [2.06, 1.62, 16.26], [2.06, 13.2, 16.26], [0.0, 10.35, 16.9], [2.06, 7.23, 17.37], [0.0, 0.52, 18.0], [0.0, 8.24, 18.0], [0.0, 4.38, 18.0], [2.06, 1.53, 18.64], [4.11, 13.86, 19.11], [2.06, 7.15, 19.74], [2.06, 14.87, 19.74], [2.06, 11.01, 19.74], [0.0, 8.19, 20.4], [2.07, 5.08, 20.89], [8.21, 13.8, 21.44], [0.02, 6.08, 21.51], [0.01, 2.28, 21.46], [2.04, 14.85, 22.08], [4.1, 11.68, 22.65], [2.1, 5.09, 23.28], [2.04, 12.74, 23.15], [2.06, 8.83, 23.23], [0.04, 6.12, 23.87], [2.08, 3.02, 24.48], [8.19, 12.05, 24.92], [0.06, 4.03, 24.89], [8.15, 0.22, 24.74], [2.03, 12.86, 25.43], [6.17, 13.47, 7.1], [4.11, 6.95, 7.68], [4.11, 14.41, 7.49], [4.11, 10.82, 7.56], [6.17, 7.93, 8.2], [8.23, 4.86, 8.78], [6.17, 13.67, 9.32], [6.17, 5.9, 9.34], [6.16, 2.11, 9.29], [4.11, 14.74, 9.86], [6.17, 11.54, 10.44], [4.11, 4.9, 11.08], [4.11, 12.62, 11.04], [4.11, 8.73, 11.03], [6.17, 5.89, 11.74], [8.22, 2.75, 12.14], [6.17, 11.53, 12.78], [6.17, 3.81, 12.78], [6.17, 15.39, 12.78], [4.11, 12.54, 13.42], [6.17, 9.42, 13.88], [4.11, 2.71, 14.52], [4.11, 10.43, 14.52], [4.11, 6.57, 14.52], [6.17, 3.72, 15.16], [8.23, 0.6, 15.63], [6.17, 9.34, 16.26], [6.17, 1.62, 16.26], [6.17, 13.2, 16.26], [4.11, 10.35, 16.9], [6.17, 7.23, 17.37], [4.11, 0.52, 18.0], [4.11, 8.24, 18.0], [4.11, 4.38, 18.0], [6.17, 1.53, 18.64], [8.23, 13.86, 19.11], [6.17, 7.15, 19.74], [6.17, 14.87, 19.74], [6.17, 11.01, 19.74], [4.12, 8.18, 20.4], [6.18, 5.08, 20.9], [4.1, 13.8, 21.43], [4.13, 6.08, 21.52], [4.12, 2.26, 21.47], [6.15, 14.87, 22.08], [8.2, 11.69, 22.66], [6.2, 5.09, 23.3], [6.15, 12.77, 23.15], [6.18, 8.83, 23.21], [4.14, 6.1, 23.88], [6.21, 3.06, 24.52], [4.11, 11.99, 24.9], [4.15, 3.97, 24.88], [3.97, 0.13, 24.79], [6.12, 12.95, 25.43], [6.18, 5.94, 43.3], [7.0, 3.63, 42.14], [5.36, 4.4, 40.0], [7.83, 5.17, 39.98], [6.19, 5.94, 37.83], [7.01, 3.63, 36.76], [6.18, 5.95, 34.53], [7.01, 3.63, 33.45], [5.36, 4.41, 31.3], [7.82, 5.18, 31.27], [6.16, 5.96, 29.13], [6.97, 3.63, 27.97], [7.83, 9.03, 43.3], [0.42, 6.72, 42.14], [7.01, 7.49, 40.0], [1.25, 8.26, 39.98], [7.83, 9.03, 37.83], [0.43, 6.72, 36.76], [7.83, 9.04, 34.53], [0.43, 6.72, 33.45], [7.0, 7.49, 31.3], [1.24, 8.26, 31.28], [7.83, 9.02, 29.14], [0.41, 6.72, 27.93], [2.89, 7.49, 43.3], [3.71, 5.17, 42.14], [2.07, 5.95, 40.0], [4.54, 6.72, 39.98], [2.9, 7.49, 37.83], [3.72, 5.17, 36.76], [2.89, 7.49, 34.53], [3.72, 5.18, 33.45], [2.07, 5.95, 31.29], [4.53, 6.72, 31.28], [2.89, 7.51, 29.13], [3.69, 5.19, 27.96], [6.18, 13.67, 43.3], [7.0, 11.35, 42.14], [5.36, 12.12, 40.0], [7.83, 12.89, 39.98], [6.19, 13.67, 37.83], [7.01, 11.35, 36.76], [6.18, 13.67, 34.53], [7.01, 11.35, 33.45], [5.36, 12.12, 31.32], [7.83, 12.89, 31.32], [6.21, 13.69, 29.23], [6.98, 11.35, 28.06], [1.25, 12.12, 43.3], [2.07, 9.81, 42.14], [0.43, 10.58, 40.0], [2.89, 11.35, 39.98], [1.25, 12.12, 37.83], [2.07, 9.81, 36.76], [1.25, 12.13, 34.53], [2.07, 9.81, 33.45], [0.41, 10.57, 31.32], [2.9, 11.35, 31.3], [1.25, 12.1, 29.22], [2.06, 9.85, 27.94], [4.54, 10.58, 43.3], [5.36, 8.26, 42.14], [3.72, 9.03, 40.0], [6.18, 9.8, 39.98], [4.54, 10.58, 37.83], [5.36, 8.26, 36.76], [4.54, 10.58, 34.53], [5.36, 8.26, 33.45], [3.71, 9.03, 31.31], [6.18, 9.8, 31.29], [4.53, 10.55, 29.17], [5.35, 8.26, 27.94], [7.83, 1.31, 43.3], [0.42, 14.44, 42.14], [7.01, 15.21, 40.0], [1.25, 0.54, 39.98], [7.83, 1.31, 37.83], [0.43, 14.44, 36.76], [7.83, 1.32, 34.53], [0.43, 14.44, 33.45], [7.02, 15.22, 31.33], [1.25, 0.55, 31.29], [7.83, 1.31, 29.15], [0.45, 14.39, 28.05], [2.89, 15.21, 43.3], [3.71, 12.89, 42.14], [2.07, 13.67, 40.0], [4.54, 14.44, 39.98], [2.9, 15.21, 37.83], [3.72, 12.9, 36.76], [2.89, 15.21, 34.53], [3.72, 12.9, 33.45], [2.08, 13.67, 31.32], [4.54, 14.45, 31.3], [2.91, 15.24, 29.16], [3.76, 12.91, 28.09], [1.25, 4.4, 43.3], [2.07, 2.08, 42.14], [0.43, 2.86, 40.0], [2.89, 3.63, 39.98], [1.25, 4.4, 37.83], [2.07, 2.08, 36.76], [1.25, 4.4, 34.53], [2.07, 2.09, 33.45], [0.42, 2.86, 31.3], [2.89, 3.64, 31.28], [1.24, 4.41, 29.13], [2.07, 2.1, 27.94], [4.54, 2.86, 43.3], [5.36, 0.54, 42.14], [3.72, 1.31, 40.0], [6.18, 2.08, 39.98], [4.54, 2.86, 37.83], [5.36, 0.54, 36.76], [4.54, 2.86, 34.53], [5.36, 0.54, 33.45], [3.72, 1.32, 31.31], [6.18, 2.09, 31.28], [4.53, 2.86, 29.14], [5.41, 0.54, 28.03]], "relaxed_positions_A": [[2.05, 13.47, 7.1], [0.0, 6.95, 7.68], [8.22, 14.41, 7.49], [0.0, 10.82, 7.56], [2.05, 7.93, 8.2], [4.11, 4.86, 8.78], [2.06, 13.67, 9.32], [2.06, 5.9, 9.34], [2.05, 2.11, 9.29], [8.22, 14.74, 9.86], [2.05, 11.54, 10.44], [0.0, 4.9, 11.08], [8.23, 12.62, 11.04], [8.22, 8.73, 11.03], [2.06, 5.89, 11.74], [4.11, 2.75, 12.14], [2.06, 11.53, 12.78], [2.06, 3.81, 12.78], [2.06, 15.39, 12.78], [0.0, 12.54, 13.42], [2.06, 9.42, 13.88], [0.0, 2.71, 14.52], [0.0, 10.43, 14.52], [0.0, 6.57, 14.52], [2.06, 3.72, 15.16], [4.11, 0.6, 15.63], [2.06, 9.34, 16.26], [2.06, 1.62, 16.26], [2.06, 13.2, 16.26], [0.0, 10.35, 16.9], [2.06, 7.23, 17.37], [0.0, 0.52, 18.0], [0.0, 8.24, 18.0], [0.0, 4.38, 18.0], [2.06, 1.53, 18.64], [4.11, 13.86, 19.11], [2.06, 7.15, 19.74], [2.06, 14.87, 19.74], [2.06, 11.01, 19.74], [0.0, 8.19, 20.4], [2.07, 5.07, 20.87], [8.21, 13.79, 21.46], [0.01, 6.06, 21.5], [0.01, 2.27, 21.49], [2.04, 14.82, 22.08], [4.1, 11.64, 22.63], [2.09, 5.06, 23.28], [2.04, 12.7, 23.14], [2.07, 8.81, 23.26], [0.03, 6.09, 23.85], [2.08, 3.01, 24.46], [8.19, 12.01, 24.95], [0.05, 4.02, 24.93], [8.15, 0.24, 24.79], [2.04, 12.81, 25.41], [6.17, 13.47, 7.1], [4.11, 6.95, 7.68], [4.11, 14.41, 7.49], [4.11, 10.82, 7.56], [6.17, 7.93, 8.2], [8.23, 4.86, 8.78], [6.17, 13.67, 9.32], [6.17, 5.9, 9.34], [6.16, 2.11, 9.29], [4.11, 14.74, 9.86], [6.17, 11.54, 10.44], [4.11, 4.9, 11.08], [4.11, 12.62, 11.04], [4.11, 8.73, 11.03], [6.17, 5.89, 11.74], [8.22, 2.75, 12.14], [6.17, 11.53, 12.78], [6.17, 3.81, 12.78], [6.17, 15.39, 12.78], [4.11, 12.54, 13.42], [6.17, 9.42, 13.88], [4.11, 2.71, 14.52], [4.11, 10.43, 14.52], [4.11, 6.57, 14.52], [6.17, 3.72, 15.16], [8.23, 0.6, 15.63], [6.17, 9.34, 16.26], [6.17, 1.62, 16.26], [6.17, 13.2, 16.26], [4.11, 10.35, 16.9], [6.17, 7.23, 17.37], [4.11, 0.52, 18.0], [4.11, 8.24, 18.0], [4.11, 4.38, 18.0], [6.17, 1.53, 18.64], [8.23, 13.86, 19.11], [6.17, 7.15, 19.74], [6.17, 14.87, 19.74], [6.17, 11.01, 19.74], [4.12, 8.19, 20.39], [6.18, 5.07, 20.88], [4.1, 13.79, 21.46], [4.13, 6.06, 21.51], [4.13, 2.26, 21.52], [6.15, 14.84, 22.08], [8.2, 11.65, 22.64], [6.19, 5.06, 23.29], [6.14, 12.73, 23.15], [6.18, 8.8, 23.24], [4.13, 6.08, 23.84], [6.21, 3.04, 24.49], [4.11, 11.93, 24.92], [4.15, 3.98, 24.94], [3.98, 0.12, 24.88], [6.12, 12.89, 25.41], [6.18, 5.95, 43.36], [7.01, 3.63, 42.2], [5.36, 4.41, 40.06], [7.83, 5.18, 40.04], [6.19, 5.95, 37.89], [7.01, 3.63, 36.82], [6.19, 5.95, 34.59], [7.01, 3.64, 33.52], [5.36, 4.41, 31.35], [7.83, 5.18, 31.33], [6.17, 5.96, 29.19], [6.97, 3.63, 28.0], [7.83, 9.04, 43.36], [0.43, 6.72, 42.2], [7.01, 7.49, 40.06], [1.25, 8.26, 40.04], [7.83, 9.04, 37.89], [0.43, 6.72, 36.82], [7.83, 9.04, 34.59], [0.43, 6.72, 33.52], [7.01, 7.49, 31.36], [1.25, 8.26, 31.34], [7.83, 9.03, 29.19], [0.42, 6.72, 27.96], [2.89, 7.49, 43.36], [3.72, 5.18, 42.2], [2.07, 5.95, 40.06], [4.54, 6.72, 40.04], [2.9, 7.49, 37.89], [3.72, 5.18, 36.82], [2.9, 7.5, 34.59], [3.72, 5.18, 33.52], [2.07, 5.95, 31.35], [4.53, 6.72, 31.34], [2.89, 7.51, 29.18], [3.7, 5.2, 28.02], [6.18, 13.67, 43.36], [7.01, 11.35, 42.2], [5.36, 12.13, 40.06], [7.83, 12.9, 40.04], [6.19, 13.67, 37.89], [7.01, 11.36, 36.82], [6.19, 13.67, 34.59], [7.01, 11.36, 33.52], [5.36, 12.12, 31.38], [7.84, 12.9, 31.37], [6.21, 13.69, 29.27], [6.99, 11.35, 28.09], [1.25, 12.13, 43.36], [2.07, 9.81, 42.2], [0.43, 10.58, 40.06], [2.9, 11.35, 40.04], [1.25, 12.13, 37.89], [2.08, 9.81, 36.82], [1.25, 12.13, 34.59], [2.07, 9.81, 33.52], [0.42, 10.57, 31.37], [2.9, 11.35, 31.36], [1.25, 12.11, 29.27], [2.06, 9.85, 27.99], [4.54, 10.58, 43.36], [5.36, 8.27, 42.2], [3.72, 9.04, 40.06], [6.19, 9.81, 40.04], [4.54, 10.58, 37.89], [5.37, 8.27, 36.82], [4.54, 10.59, 34.59], [5.36, 8.27, 33.52], [3.71, 9.03, 31.36], [6.19, 9.81, 31.34], [4.54, 10.57, 29.22], [5.35, 8.27, 28.0], [7.83, 1.32, 43.36], [0.43, 14.44, 42.2], [7.01, 15.22, 40.06], [1.25, 0.54, 40.04], [7.83, 1.32, 37.89], [0.43, 14.44, 36.82], [7.83, 1.32, 34.59], [0.43, 14.45, 33.52], [7.03, 15.23, 31.37], [1.26, 0.55, 31.33], [7.84, 1.32, 29.18], [0.45, 14.39, 28.06], [2.89, 15.21, 43.36], [3.72, 12.9, 42.2], [2.07, 13.67, 40.06], [4.54, 14.44, 40.04], [2.9, 15.22, 37.89], [3.72, 12.9, 36.82], [2.9, 15.22, 34.59], [3.72, 12.9, 33.52], [2.08, 13.68, 31.37], [4.54, 14.45, 31.36], [2.91, 15.24, 29.19], [3.76, 12.91, 28.12], [1.25, 4.4, 43.36], [2.07, 2.09, 42.2], [0.43, 2.86, 40.06], [2.9, 3.63, 40.04], [1.25, 4.4, 37.89], [2.08, 2.09, 36.82], [1.25, 4.41, 34.59], [2.07, 2.09, 33.52], [0.43, 2.87, 31.35], [2.89, 3.64, 31.33], [1.24, 4.42, 29.18], [2.07, 2.11, 27.97], [4.54, 2.86, 43.36], [5.36, 0.54, 42.2], [3.72, 1.32, 40.06], [6.19, 2.09, 40.04], [4.54, 2.86, 37.89], [5.37, 0.54, 36.82], [4.54, 2.86, 34.59], [5.36, 0.55, 33.52], [3.72, 1.33, 31.36], [6.19, 2.1, 31.33], [4.54, 2.86, 29.19], [5.41, 0.53, 28.06]], "largest_force_eV_per_A": 0.017}, "notes_on_the_results": {"warnings": ["The slab of La₂O₂Te carries a field, by which its levels are put 0.21 eV higher at the interface than in its middle. The values are less sure for that.", "ZrSiSe has few states at its Fermi level, which its faces, strain or doping can therefore move, and it's calculated without spin–orbit coupling."]}, "run_times": ["structure search with the learned potential PET-MAD and D3 (230 atoms): 269 s on 16 vCPUs (AMD EPYC).", "r²SCAN+rVV10 potentials and edges of a bulk crystal in our DFT code (5 atoms): 6 s on 16 vCPUs (AMD EPYC).", "HSE06 band edges of a bulk crystal in our DFT code (5 atoms): 17 s on 16 vCPUs (Intel Xeon).", "r²SCAN+rVV10 relaxation of a slab in our DFT code, 3 runs (110 to 230 atoms): 136 to 1,312 s each on 16 vCPUs (AMD EPYC).", "r²SCAN+rVV10 single point of a slab in our DFT code (230 atoms): 320 s on 60 vCPUs (Intel Xeon).", "r²SCAN+rVV10 single point of a slab in our DFT code, 2 runs (110 to 120 atoms): 164 to 185 s each on 16 vCPUs (AMD EPYC, Intel Xeon)."]}